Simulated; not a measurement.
{"material": "Pnma Sb₂Se₃(100) on P-3m1 CaZn₂P₂(10-11)", "family": "junctions of semiconductors and insulators", "design": {"substrate": "CaZn2P2", "film": "Sb2Se3", "fit": 1}, "method": "One abrupt interface between two stoichiometric slabs in vacuum, at 0 K, with the film strained to the substrate. Each crystal was relaxed beforehand in r²SCAN+rVV10 in VASP. The learned potential PET-MAD ranked its faces and endings, and with D3 chose the arrangement, and but for a ferromagnet set the film's thinning and inner displacements and each slab's far face, which DFT holds as they are. r²SCAN+rVV10 in our DFT code (PAW, 480 eV, dipole correction) relaxed up to 6 Å on each side of the interface, and the same atoms of each slab alone, for up to three pairs of endings. The values are those of the pair with the highest work of separation less what its two cuts cost in the potential. Band edges are those of the unstrained bulk crystals in HSE06, plus any spin–orbit shift from r²SCAN in VASP, lined up by the atoms' potentials in each slab's middle, and followed to the interface along any field there.", "check_against_measurements": {"summary": "The valence offsets were compared with published measurements on 103 pairs, whatever face was measured, and the conduction offsets on 40, many of them derived from measured gaps. They were 0.91 and 0.93 eV off (root mean square). Half of the valence offsets were within 0.38 eV, but 19 missed by over 1 eV, and the worst by 3.9 eV. Sorted afterwards, those with a face that is said to be made neutral by a partly filled plane, or with a warning of a field, did no better than predicting no change, and those with a gap of over 6 eV were about 1.2 eV off. The work and the dipole are unchecked. About a fifth of the library was added after this comparison: most of its magnets, ordered alloys and semimetals, every crystal of over 24 atoms, and those with Pr, Nd or a noble gas.", "properties": {"valence offset": {"bar": "missed, with a mean error in a change of 0.92 eV, against a bar of 0.35 and 1.76 for predicting no change", "least_change_taken_as_resolved": "0.95 eV"}, "conduction offset": {"bar": "missed, with a mean error in a change of 0.70 eV, against a bar of 0.35 and 1.42 for predicting no change", "least_change_taken_as_resolved": "0.95 eV"}}}, "warnings": ["Nothing tests whether the two crystals would react, or whether this interface could be grown. Other faces, endings or oxygen contents can give very different values."], "caution": "Some of these results are doubtful; see the notes after them.", "substrate": {"formula": "CaZn2P2", "space_group": "P-3m1", "lattice_lengths_A": [4.004, 4.004, 6.79], "face": "(10-11)", "cells_in_the_ending": 1, "outer_planes_before_relaxing": "Zn, CaP at 0.8 Å, P at 1.1 Å, Zn at 1.9 Å", "hse06_gap_eV": 1.5, "spin_orbit_coupling_included": true, "bare_ionisation_energy_eV": 4.21, "bare_electron_affinity_eV": 2.71}, "film": {"formula": "Sb2Se3", "space_group": "Pnma", "lattice_lengths_A": [11.993, 3.991, 11.636], "face": "(100)", "cells_in_the_ending": 1, "outer_planes_before_relaxing": "Se, SbSe at 0.9 Å, SbSe at 2.0 Å, SbSe at 3.0 Å", "hse06_gap_eV": 1.34, "spin_orbit_coupling_included": true, "bare_ionisation_energy_eV": 5.47, "bare_electron_affinity_eV": 4.13}, "fit": "2 cells of Sb₂Se₃(100) on 3 of CaZn₂P₂(10-11), with [010] along [2-1-1-3], in 91.6 Å² and 200 atoms; the film is strained by +3.2% and −4.5% in the plane and +1.6% along its normal", "values": {"valence_offset_eV": -1.21, "conduction_offset_eV": -1.37, "work_of_separation_J_per_m2": 0.37, "shortest_distance_across_A": 2.52, "interface_dipole_eV": 0.04, "alignment": "staggered (type II), with the lower conduction edge in Sb₂Se₃ and the higher valence edge in CaZn₂P₂"}, "standard_errors": {"valence_offset_eV": 0.2, "conduction_offset_eV": 0.2}, "definitions": {"valence_offset_eV": "The film's valence edge less the substrate's.", "conduction_offset_eV": "The film's conduction edge less the substrate's.", "work_of_separation_J_per_m2": "The energy to part the interface into two relaxed slabs, with the film still strained.", "shortest_distance_across_A": "The shortest distance between an atom of the substrate and one of the film.", "interface_dipole_eV": "How far joining raises the film's levels against the substrate's, from where a common vacuum level puts them.", "standard_errors": "Rough allowances for tied endings, a field in a slab or charge in r²SCAN's bands. They aren't statistical, and leave out the method's own error."}, "search": ["the learned potential PET-MAD, with D3's dispersion, relaxed 32 placings, and has a work of separation of 0.51 J/m² for this one", "CaZn₂P₂ ends, before relaxing and in one cell of its face, in Zn, CaP at 0.8 Å, P at 1.1 Å, Zn at 1.9 Å", "Sb₂Se₃ ends, before relaxing and in one cell of its face, in Se, SbSe at 0.9 Å, SbSe at 2.0 Å, SbSe at 3.0 Å"], "other_endings": [], "bonding": "shortest distance across 2.52 Å (Se–Zn, the film's atom first); contacts within 1.17 times their covalent radii and 0.7 Å of both atoms' shortest: Se–Zn 2.2 per nm² at 2.52–2.80 Å, Se–Ca 2.2 per nm² at 2.94–3.31 Å", "structure": {"cell_A": [[2.002, 7.624, 0.0], [-12.011, 0.0, 0.0], [0.0, 0.0, 61.44]], "symbols": "Zn P Ca P Zn Zn P Ca P Zn Zn P Ca P Zn Zn P Ca P Zn Zn P Ca P Zn Zn P Ca P Zn Zn P Ca P Zn Zn P Ca P Zn Zn P Ca P Zn Zn P Ca P Zn Zn P Ca P Zn Zn P Ca P Zn Zn P Ca P Zn Zn P Ca P Zn Zn P Ca P Zn Zn P Ca P Zn Zn P Ca P Zn Zn P Ca P Zn Zn P Ca P Zn Zn P Ca P Zn Zn P Ca P Zn Zn P Ca P Zn Zn P Ca P Zn Zn P Ca P Zn Se Sb Se Se Sb Sb Se Se Sb Se Se Sb Se Se Sb Sb Se Se Sb Se Se Sb Se Se Sb Sb Se Se Sb Se Se Sb Se Se Sb Sb Se Se Sb Se Se Sb Se Se Sb Sb Se Se Sb Se Se Sb Se Se Sb Sb Se Se Sb Se Se Sb Se Se Sb Sb Se Se Sb Se Se Sb Se Se Sb Sb Se Se Sb Se", "substrate_atoms": 120, "positions_from_the_learned_potential_A": [[-6.01, 0.92, 6.6], [-8.01, 2.11, 6.76], [-6.01, 4.2, 7.03], [-8.01, 6.28, 7.18], [-6.01, 7.33, 8.05], [-8.01, 2.48, 9.17], [-6.01, 3.66, 9.88], [-8.01, 5.78, 10.11], [-8.01, 0.27, 10.36], [-6.01, 1.43, 11.03], [-6.01, 4.09, 12.27], [-8.01, 5.25, 12.97], [-6.01, 7.36, 13.19], [-6.01, 1.86, 13.41], [-8.01, 3.01, 14.12], [-8.01, 5.67, 15.35], [-6.01, 6.82, 16.06], [-6.01, 1.32, 16.28], [-8.01, 3.43, 16.5], [-6.01, 4.59, 17.21], [-6.01, 7.25, 18.44], [-6.01, 0.78, 19.15], [-8.01, 2.89, 19.37], [-6.01, 5.01, 19.58], [-8.01, 6.16, 20.29], [-6.01, 1.2, 21.53], [-8.01, 2.35, 22.24], [-6.01, 4.47, 22.46], [-8.01, 6.59, 22.67], [-8.01, 0.12, 23.38], [-7.99, 2.77, 24.63], [-6.0, 3.94, 25.31], [-8.0, 6.04, 25.57], [-7.99, 0.54, 25.77], [-5.99, 1.72, 26.52], [-5.97, 4.45, 27.68], [-8.01, 5.53, 28.5], [-7.99, 0.0, 28.68], [-5.97, 2.12, 28.91], [-8.0, 3.27, 29.11], [-2.0, 0.92, 6.6], [-4.0, 2.11, 6.76], [-2.01, 4.2, 7.03], [-4.01, 6.28, 7.18], [-2.0, 7.33, 8.05], [-4.0, 2.48, 9.17], [-2.0, 3.66, 9.88], [-4.01, 5.78, 10.11], [-4.01, 0.27, 10.36], [-2.0, 1.43, 11.03], [-2.0, 4.09, 12.27], [-4.0, 5.25, 12.97], [-2.0, 7.36, 13.19], [-2.0, 1.86, 13.41], [-4.0, 3.01, 14.12], [-4.0, 5.67, 15.35], [-2.0, 6.82, 16.06], [-2.0, 1.32, 16.28], [-4.0, 3.43, 16.5], [-2.0, 4.59, 17.21], [-2.0, 7.25, 18.44], [-2.0, 0.78, 19.15], [-4.0, 2.89, 19.37], [-2.0, 5.01, 19.58], [-4.0, 6.16, 20.29], [-2.0, 1.2, 21.53], [-4.0, 2.35, 22.24], [-2.0, 4.47, 22.46], [-4.0, 6.59, 22.67], [-4.0, 0.12, 23.38], [-4.01, 2.76, 24.63], [-2.01, 3.95, 25.24], [-3.99, 6.05, 25.57], [-4.02, 0.54, 25.76], [-2.02, 1.71, 26.42], [-2.01, 4.43, 27.6], [-3.99, 5.55, 28.46], [-1.96, 7.6, 28.81], [-1.99, 2.16, 28.74], [-3.94, 3.34, 29.33], [-10.01, 0.92, 6.6], [-0.0, 2.11, 6.76], [-10.01, 4.2, 7.03], [-0.0, 6.28, 7.18], [-10.01, 7.33, 8.05], [0.0, 2.48, 9.17], [-10.01, 3.66, 9.88], [-0.0, 5.78, 10.11], [-0.0, 0.27, 10.36], [-10.01, 1.43, 11.03], [-10.01, 4.09, 12.27], [0.0, 5.25, 12.97], [-10.01, 7.36, 13.19], [-10.01, 1.86, 13.41], [0.0, 3.01, 14.12], [-0.0, 5.67, 15.35], [-10.01, 6.82, 16.06], [-10.01, 1.32, 16.28], [-0.0, 3.43, 16.5], [-10.01, 4.59, 17.21], [-10.01, 7.25, 18.44], [-10.01, 0.78, 19.15], [0.0, 2.89, 19.37], [-10.01, 5.01, 19.58], [0.0, 6.16, 20.29], [-10.01, 1.2, 21.53], [0.0, 2.35, 22.24], [-10.01, 4.47, 22.46], [-0.0, 6.59, 22.67], [0.0, 0.12, 23.38], [0.0, 2.78, 24.63], [-10.0, 3.94, 25.28], [-0.01, 6.05, 25.52], [0.01, 0.55, 25.74], [-10.0, 1.72, 26.47], [-10.03, 4.47, 27.63], [-0.01, 5.57, 28.31], [-0.04, 0.01, 28.62], [-10.01, 2.1, 28.85], [-0.01, 3.36, 29.21], [-6.05, 4.15, 54.84], [-3.9, 5.59, 53.94], [-8.52, 7.03, 54.08], [-1.43, 6.94, 52.8], [-7.79, 4.8, 52.84], [-0.83, 0.5, 51.77], [-4.88, 5.84, 51.58], [-9.89, 5.85, 50.68], [-2.54, 7.23, 50.48], [-2.28, 1.02, 49.62], [-7.29, 4.83, 48.64], [-8.52, 7.24, 47.83], [-3.97, 5.81, 47.68], [1.12, 5.91, 46.72], [-5.8, 4.25, 46.49], [-2.57, 0.99, 45.68], [-7.49, 6.96, 45.46], [-2.41, 7.05, 44.5], [-9.86, 5.63, 44.35], [-1.09, 0.4, 43.53], [-6.09, 4.22, 42.55], [-3.85, 5.64, 41.74], [-8.41, 7.05, 41.59], [-1.47, 6.96, 40.63], [-7.58, 4.81, 40.4], [-0.8, 0.44, 39.6], [-4.88, 5.9, 39.36], [-9.96, 5.82, 38.42], [-2.52, 7.23, 38.26], [-2.28, 1.02, 37.44], [-7.27, 4.57, 36.6], [-8.67, 6.9, 35.72], [-3.96, 5.75, 35.34], [1.17, 5.54, 34.6], [-6.1, 4.24, 34.33], [-3.21, 1.35, 33.31], [-7.45, 6.65, 33.33], [-2.77, 7.33, 31.9], [-9.89, 5.28, 32.18], [1.04, 7.61, 31.39], [-7.05, 0.34, 54.84], [-4.91, 1.78, 53.94], [-9.52, 3.22, 54.08], [-2.43, 3.12, 52.8], [-8.79, 0.99, 52.84], [0.17, 4.31, 51.77], [-5.88, 2.03, 51.58], [-10.89, 2.04, 50.68], [-3.54, 3.42, 50.48], [-1.28, 4.83, 49.62], [-8.29, 1.02, 48.64], [-9.52, 3.42, 47.83], [-4.97, 2.0, 47.68], [0.11, 2.1, 46.72], [-6.8, 0.43, 46.49], [-1.57, 4.8, 45.68], [-8.49, 3.15, 45.46], [-3.41, 3.24, 44.5], [-10.86, 1.82, 44.35], [-0.09, 4.21, 43.53], [-7.09, 0.4, 42.55], [-4.85, 1.82, 41.74], [-9.41, 3.24, 41.59], [-2.47, 3.14, 40.63], [-8.58, 0.99, 40.4], [0.2, 4.25, 39.6], [-5.88, 2.09, 39.36], [-10.96, 2.01, 38.42], [-3.52, 3.42, 38.26], [-1.28, 4.83, 37.44], [-8.27, 0.77, 36.56], [-9.64, 3.08, 35.74], [-4.92, 1.88, 35.3], [0.15, 1.7, 34.69], [-7.09, 0.44, 34.29], [-2.21, 5.16, 33.37], [-8.43, 2.85, 33.36], [-3.89, 3.57, 31.98], [-10.93, 1.48, 32.27], [-0.11, 3.82, 31.62]], "relaxed_positions_A": [[-6.01, 0.92, 6.6], [-8.01, 2.11, 6.76], [-6.01, 4.2, 7.03], [-8.01, 6.28, 7.18], [-6.01, 7.33, 8.05], [-8.01, 2.48, 9.17], [-6.01, 3.66, 9.88], [-8.01, 5.78, 10.11], [-8.01, 0.27, 10.36], [-6.01, 1.43, 11.03], [-6.01, 4.09, 12.27], [-8.01, 5.25, 12.97], [-6.01, 7.36, 13.19], [-6.01, 1.86, 13.41], [-8.01, 3.01, 14.12], [-8.01, 5.67, 15.35], [-6.01, 6.82, 16.06], [-6.01, 1.32, 16.28], [-8.01, 3.43, 16.5], [-6.01, 4.59, 17.21], [-6.01, 7.25, 18.44], [-6.01, 0.78, 19.15], [-8.01, 2.89, 19.37], [-6.01, 5.01, 19.58], [-8.01, 6.16, 20.29], [-6.01, 1.2, 21.53], [-8.01, 2.35, 22.24], [-6.01, 4.47, 22.46], [-8.01, 6.59, 22.67], [-8.01, 0.12, 23.38], [-8.0, 2.77, 24.62], [-6.01, 3.93, 25.33], [-8.0, 6.05, 25.55], [-8.0, 0.54, 25.79], [-6.0, 1.71, 26.53], [-6.0, 4.48, 27.68], [-8.02, 5.53, 28.55], [-8.0, 0.01, 28.65], [-5.99, 2.09, 28.95], [-8.01, 3.27, 29.12], [-2.0, 0.92, 6.6], [-4.0, 2.11, 6.76], [-2.01, 4.2, 7.03], [-4.01, 6.28, 7.18], [-2.0, 7.33, 8.05], [-4.0, 2.48, 9.17], [-2.0, 3.66, 9.88], [-4.01, 5.78, 10.11], [-4.01, 0.27, 10.36], [-2.0, 1.43, 11.03], [-2.0, 4.09, 12.27], [-4.0, 5.25, 12.97], [-2.0, 7.36, 13.19], [-2.0, 1.86, 13.41], [-4.0, 3.01, 14.12], [-4.0, 5.67, 15.35], [-2.0, 6.82, 16.06], [-2.0, 1.32, 16.28], [-4.0, 3.43, 16.5], [-2.0, 4.59, 17.21], [-2.0, 7.25, 18.44], [-2.0, 0.78, 19.15], [-4.0, 2.89, 19.37], [-2.0, 5.01, 19.58], [-4.0, 6.16, 20.29], [-2.0, 1.2, 21.53], [-4.0, 2.35, 22.24], [-2.0, 4.47, 22.46], [-4.0, 6.59, 22.67], [-4.0, 0.12, 23.38], [-4.01, 2.77, 24.62], [-2.02, 3.94, 25.27], [-4.0, 6.05, 25.56], [-4.02, 0.54, 25.77], [-2.02, 1.7, 26.43], [-2.02, 4.46, 27.61], [-4.01, 5.55, 28.5], [-1.97, 7.62, 28.73], [-2.01, 2.13, 28.76], [-3.98, 3.3, 29.22], [-10.01, 0.92, 6.6], [-0.0, 2.11, 6.76], [-10.01, 4.2, 7.03], [-0.0, 6.28, 7.18], [-10.01, 7.33, 8.05], [0.0, 2.48, 9.17], [-10.01, 3.66, 9.88], [-0.0, 5.78, 10.11], [-0.0, 0.27, 10.36], [-10.01, 1.43, 11.03], [-10.01, 4.09, 12.27], [0.0, 5.25, 12.97], [-10.01, 7.36, 13.19], [-10.01, 1.86, 13.41], [0.0, 3.01, 14.12], [0.0, 5.67, 15.35], [-10.01, 6.82, 16.06], [-10.01, 1.32, 16.28], [0.0, 3.43, 16.5], [-10.01, 4.59, 17.21], [-10.01, 7.25, 18.44], [-10.01, 0.78, 19.15], [0.0, 2.89, 19.37], [-10.01, 5.01, 19.58], [0.0, 6.16, 20.29], [-10.01, 1.2, 21.53], [0.0, 2.35, 22.24], [-10.01, 4.47, 22.46], [0.0, 6.59, 22.67], [0.0, 0.12, 23.38], [-0.0, 2.79, 24.62], [-10.0, 3.92, 25.32], [-0.01, 6.06, 25.52], [0.01, 0.55, 25.74], [-10.0, 1.7, 26.48], [-10.02, 4.51, 27.64], [-0.01, 5.59, 28.34], [-0.04, 0.03, 28.57], [-10.01, 2.08, 28.91], [-0.01, 3.35, 29.14], [-6.08, 3.96, 54.86], [-3.93, 5.39, 53.96], [-8.54, 6.83, 54.09], [-1.46, 6.74, 52.81], [-7.81, 4.6, 52.85], [-0.86, 0.3, 51.78], [-4.91, 5.64, 51.59], [-9.92, 5.65, 50.69], [-2.57, 7.04, 50.49], [-2.3, 0.82, 49.64], [-7.31, 4.64, 48.66], [-8.55, 7.04, 47.85], [-3.99, 5.62, 47.69], [1.09, 5.71, 46.74], [-5.83, 4.05, 46.51], [-2.59, 0.79, 45.69], [-7.52, 6.76, 45.47], [-2.44, 6.85, 44.52], [-9.89, 5.44, 44.36], [-1.12, 0.2, 43.54], [-6.12, 4.02, 42.56], [-3.88, 5.44, 41.76], [-8.43, 6.85, 41.6], [-1.5, 6.76, 40.64], [-7.61, 4.61, 40.41], [-0.83, 0.24, 39.61], [-4.91, 5.7, 39.38], [-9.99, 5.62, 38.43], [-2.54, 7.03, 38.27], [-2.3, 0.82, 37.46], [-7.25, 4.57, 36.62], [-8.67, 6.96, 35.7], [-3.94, 5.74, 35.4], [1.2, 5.56, 34.58], [-6.05, 4.22, 34.36], [-3.17, 1.3, 33.37], [-7.42, 6.66, 33.38], [-2.74, 7.28, 31.93], [-9.93, 5.31, 32.13], [1.03, 7.64, 31.36], [-7.08, 0.14, 54.86], [-4.93, 1.58, 53.96], [-9.55, 3.02, 54.09], [-2.46, 2.93, 52.81], [-8.81, 0.79, 52.85], [0.14, 4.11, 51.78], [-5.91, 1.83, 51.59], [-10.92, 1.84, 50.69], [-3.57, 3.22, 50.49], [-1.3, 4.64, 49.64], [-8.31, 0.82, 48.66], [-9.55, 3.23, 47.85], [-4.99, 1.81, 47.69], [0.09, 1.9, 46.74], [-6.83, 0.24, 46.51], [-1.59, 4.6, 45.69], [-8.52, 2.95, 45.47], [-3.44, 3.04, 44.52], [-10.89, 1.62, 44.36], [-0.11, 4.01, 43.54], [-7.12, 0.21, 42.56], [-4.88, 1.63, 41.76], [-9.43, 3.04, 41.6], [-2.5, 2.95, 40.64], [-8.61, 0.8, 40.41], [0.17, 4.06, 39.61], [-5.91, 1.89, 39.38], [-10.99, 1.81, 38.43], [-3.54, 3.22, 38.27], [-1.3, 4.64, 37.46], [-8.26, 0.78, 36.59], [-9.6, 3.13, 35.75], [-4.89, 1.88, 35.37], [0.19, 1.73, 34.67], [-7.06, 0.42, 34.33], [-2.16, 5.13, 33.41], [-8.4, 2.86, 33.42], [-3.79, 3.5, 32.01], [-10.92, 1.51, 32.21], [-0.12, 3.84, 31.6]], "largest_force_eV_per_A": 0.028}, "notes_on_the_results": {"warnings": ["In r²SCAN's narrower gaps the two crystals' bands overlap, so charge that passes between them may make the offsets too small."]}, "run_times": ["structure search with the learned potential PET-MAD and D3 (200 atoms): 266 s on 16 vCPUs (Intel Xeon).", "r²SCAN+rVV10 potentials and edges of a bulk crystal in our DFT code, 2 runs (5 to 20 atoms): 6 to 27 s each on 16 vCPUs (AMD EPYC).", "HSE06 band edges of a bulk crystal in our DFT code, 2 runs (5 to 20 atoms): 8 to 43 s each on 16 vCPUs (AMD EPYC).", "r²SCAN+rVV10 relaxation of a slab in our DFT code, 3 runs (80 to 200 atoms): 78 to 807 s each on 16 vCPUs (AMD EPYC, Intel Xeon).", "r²SCAN+rVV10 single point of a slab in our DFT code, 3 runs (80 to 200 atoms): 72 to 483 s each on 16 vCPUs (AMD EPYC, Intel Xeon)."]}